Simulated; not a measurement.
{"property": "local vibrational modes of a defect", "host": "zinc-blende GaAs", "formula": "GaAs", "defect": "O on a site of As", "symbol": "O_As", "charge": "+1", "space_group_of_the_host": "F-43m", "series": ["Local modes of an atom on a site of As in zinc-blende GaAs", "Local modes of O_As in zinc-blende GaAs, by charge", "Local modes of O_As(+1) across hosts"], "method": "Every value is calculated by DFT, and not measured, in the plane-wave PAW program VASP 6.6.1, and is in the meta-GGA r²SCAN unless it's under another method's name. The cell has 64 sites, on the lattice of r²SCAN in our DFT code, with a shifted 2×2×2 k-mesh, a cutoff of 500 eV and the PAW files As_GW, Ga_d_GW and O_GW_new. Its charge has a uniform background, and its forces no correction for that. Each run began with a rough one in PBEsol, from neutral atoms, whose mismatch in charge can set off a BRMIX warning there. The form and spin that it starts from were the lowest at this charge in HSE06, in a search of many sites, shapes and spins in our DFT code, on an earlier build, in which this charge is stable for some Fermi levels. That leaves out states whose carrier spreads into the host's bands. Such a search misses a lower form in about 4% of cases. r²SCAN relaxed that start, and moved the light atom (O#1) by ±0.02 Å along three axes. The other force constants began as the perfect supercell's in r²SCAN, with guessed springs for new bonds. Those that a local mode needs were then calculated, by further moves along it, until at least 95% of it lay along calculated moves. That analysis is by our own code. To compare methods, r²SCAN, the screened hybrid HSE06 and the GGAs PBEsol and RPBE were each set to relax the defect in a cell of 64 sites with one k-point, and to move it there along the highest of those modes, up to three (only the highest of a degenerate set), allowing for a small change in their shape. All keep that one lattice. Each method's own would change its values. There is no dispersion term, spin–orbit coupling, temperature or zero-point expansion of the lattice.", "lab_check": "For modes of heavier atoms, r²SCAN passed a check against 45 measured lines in semiconductors, with none in an oxide. It found no mode for one. Its harmonic values of the rest were 2.0% off on average and 9% at worst, and its changes between defects in one host were 8% off, with the right sign in 269 of the 270 that were over 3%. HSE06 was about 2% off, and PBEsol and RPBE 3 to 4% too low. Over both H and heavier atoms, 45 isotope shifts were 4.6% off. Most of the measured lines were read in abstracts, reviews and tables, and no mode in a gap of the host's bands was among them.", "known_error": "No larger cell was tried in this host. In silicon, a cell of this size with this k-mesh mostly gave wavenumbers up to 3% lower than one of 216 sites, and another structure for H beside Pt or Ag. Harder PAW files at 950 eV changed 115 defects' modes by 0.5% on average and 7% at most. Moving every atom changed three defects' by at most 0.2%. A mode near a band's edge can count as local in one cell and not in another, and one can be missed if it's weakly localised, above all in a gap, or if it lies mostly on a displaced neighbour. Under 1,000 cm⁻¹ HSE06's values, which come from its forces, are now and then rough. ", "definitions": "A local mode here lies outside the perfect crystal's phonon bands (over 1% above their top, or in a gap and 2.5% clear of them), and has at least 30% of its kinetic energy on the light atoms and their neighbours. The defect's other atoms may have modes of their own, which are given apart, and only where they were calculated and lie over 2% above the bands. The point group is that of the atoms within about 3 Å of the defect, to 0.05 Å. Modes that it makes degenerate are given as one, at their mean, since the cell's shape and its k-points can split them, and can lower the point group too. Wavenumbers are harmonic unless they're called anharmonic, and are for each element's commonest isotope. Whether a mode shows in infrared absorption or Raman scattering isn't calculated. A light atom's force constants and own wavenumbers are with every other atom held, along its three principal axes, and aren't lines of a spectrum. Its quartiles are those of the wavenumbers among which its kinetic energy along that axis is shared once all atoms move. Inside the host's bands these are rough, since they rest mostly on the perfect crystal's force constants, and are no sharp lines. A small v is a vacancy.", "structure_in_r²SCAN": {"shape": "One O lies 0.50 Å from a 4-fold site of As, with 3 Ga at 2.02 Å.", "point_group": "C3v", "atoms_Å": {"O#1": "0.000 0.000 0.000", "Ga#2": "-1.419 1.021 1.020", "Ga#3": "1.020 -1.419 1.020", "Ga#4": "1.020 1.021 -1.419"}, "largest_force_left_eV/Å": 0.008}, "electrons_in_r²SCAN": {"net_spin_μB": 0, "least_gap_within_one_spin_at_the_k_point_eV": 1.23, "energies_of_other_net_spins_above_it_unrelaxed_with_64_sites_and_one_k_point_eV": {"2 μB": 1.3}}, "top_of_the_host's_phonon_bands_in_r²SCAN": "285 cm⁻¹, from the force constants of a perfect cell of 216 sites. Those lack the long-range field of the longest longitudinal optical waves, which may lie higher, or in a gap. Without that field a gap among the optical bands can also close, and a mode in it then isn't listed.", "local_modes": [{"r²SCAN_wavenumber_cm⁻¹": 394, "degeneracy": 2, "split_in_this_cell_into_cm⁻¹": [394, 394], "lies": "38% above the host's phonon bands", "shares_of_its_kinetic_energy": {"O#1": 0.92, "Ga#2": 0.02, "Ga#3": 0.02, "Ga#4": 0.02}, "isotopes_in_r²SCAN": [{"change": "¹⁸O in place of ¹⁶O at O#1", "wavenumber_cm⁻¹": 373, "shift_cm⁻¹": -20.6}], "by_method_with_64_sites_and_one_k_point_cm⁻¹": {"r²SCAN": 395, "HSE06": 394, "PBEsol": 382, "RPBE": 375}, "methods'_range_as_%_of_their_mean": 5.2}, {"r²SCAN_wavenumber_cm⁻¹": 290, "degeneracy": 1, "lies": "2% above the host's phonon bands, but so near them that the longest longitudinal optical waves, which the cell lacks, may reach it", "shares_of_its_kinetic_energy": {"O#1": 0.44, "Ga#2": 0.09, "Ga#3": 0.09, "Ga#4": 0.09}, "moves_for_a_longest_of_1": {"O#1": "-0.58 -0.58 -0.58", "Ga#2": "0.03 0.15 0.15", "Ga#3": "0.15 0.03 0.15", "Ga#4": "0.15 0.15 0.03"}, "changes_of_bonds_with_those_moves": {"O#1–Ga#3": 0.31, "O#1–Ga#2": 0.31, "O#1–Ga#4": 0.31}, "direction_of_O#1's_move": "0° from a ⟨111⟩ direction", "isotopes_in_r²SCAN": [{"change": "¹⁸O in place of ¹⁶O at O#1", "no_value": "It then mixes with other modes, or no longer counts as local."}], "by_method_with_64_sites_and_one_k_point_cm⁻¹": {"r²SCAN": 293, "HSE06": 296, "PBEsol": 276, "RPBE": 286}, "methods'_range_as_%_of_their_mean": 6.9}], "light_atoms_in_r²SCAN": [{"atom": "O#1", "neighbours_Å": {"Ga#3": 2.024, "Ga#2": 2.024, "Ga#4": 2.024}, "principal_axes": [{"axis": "0.40 -0.82 0.42", "force_constant_eV/Å²": 8.54, "own_wavenumber_cm⁻¹": 381, "quartiles_cm⁻¹": [390, 390, 390]}, {"axis": "0.71 -0.01 -0.70", "force_constant_eV/Å²": 8.52, "own_wavenumber_cm⁻¹": 380, "quartiles_cm⁻¹": [390, 390, 390]}, {"axis": "0.58 0.58 0.58", "force_constant_eV/Å²": 3.71, "own_wavenumber_cm⁻¹": 251, "quartiles_cm⁻¹": [220, 270, 290]}]}], "bonds_by_method_with_64_sites_and_one_k_point_Å": {"mean from O#1 to Ga#3, Ga#2 and Ga#4": {"r²SCAN": 2.024, "HSE06": 2.017, "PBEsol": 2.018, "RPBE": 2.045}}, "host_crystal": {"primitive_cell_Å": ["2.8340 -2.8341 0.0000", "-2.8340 0.0000 -2.8340", "2.8340 2.8341 0.0000"], "supercell_matrices": {"64 sites": [[2, 4, 2], [2, 0, 2], [2, 0, -2]]}}, "run_times": ["r²SCAN relaxation, force constants and local modes, in VASP, in the small cell, on a 2×2×2 k-mesh (64 atoms): 3,292 s on 32 vCPUs (Intel Xeon).", "r²SCAN relaxation and displacements, in VASP, in the small cell (64 atoms): 1,221 s on 16 vCPUs (AMD EPYC).", "HSE06 relaxation and displacements, in VASP, in the small cell (64 atoms): 1,913 s on 32 vCPUs (Intel Xeon).", "PBEsol relaxation and displacements, in VASP, in the small cell (64 atoms): 410 s on 16 vCPUs (AMD EPYC).", "RPBE relaxation and displacements, in VASP, in the small cell (64 atoms): 436 s on 16 vCPUs (Intel Xeon).", "r²SCAN single point at another spin, in VASP, in the small cell (64 atoms): 133 s on 32 vCPUs (Intel Xeon)."]}